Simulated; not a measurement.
{"material": "Fm-3m ZrO₂(110) on P2/c ScNbO₄(110)", "family": "junctions of semiconductors and insulators", "design": {"substrate": "ScNbO4", "film": "ZrO2 Fm-3m", "fit": 1}, "method": "One abrupt interface between two stoichiometric slabs in vacuum, at 0 K, with the film strained to the substrate. Indices are on the axes of each space group's standard setting. Each crystal was relaxed beforehand in r²SCAN+rVV10 in VASP. The learned potential PET-MAD ranked its faces and endings, and with D3 chose the arrangement, and but for magnetic metals and some other magnets set the film's thinning and inner displacements and each slab's far face, which DFT holds as they are. r²SCAN+rVV10 in our DFT code (PAW, 480 eV, dipole correction) relaxed up to 6 Å on each side of the interface, and the same atoms of each slab alone, for up to three pairs of endings. The values are those of the pair with the highest work of separation less the cost of its two cuts, which is the potential's less what the bare slabs gain in DFT. Band edges are those of the unstrained bulk crystals in HSE06, plus any spin–orbit shift from r²SCAN in VASP, lined up by the atoms' potentials in each slab's middle, and followed to the interface along any field there.", "check_against_measurements": {"summary": "The valence offsets were compared with published measurements on 103 pairs, whatever face was measured, and the conduction offsets on 40, many of them derived from measured gaps. They were 0.91 and 0.93 eV off (root mean square). Half of the valence offsets were within 0.38 eV, but 19 missed by over 1 eV, and the worst by 3.9 eV. Sorted afterwards, those with a face that is said to be made neutral by a partly filled plane, or with a warning of a field, did no better than predicting no change, and those with a gap of over 6 eV were about 1.2 eV off. The work and the dipole are unchecked. About a fifth of the library was added after this comparison: most of its magnets, ordered alloys and semimetals, every crystal of over 24 atoms, and those with Pr, Nd or a noble gas.", "properties": {"valence offset": {"bar": "missed, with a mean error in a change of 0.92 eV, against a bar of 0.35 and 1.76 for predicting no change", "least_change_taken_as_resolved": "0.95 eV"}, "conduction offset": {"bar": "missed, with a mean error in a change of 0.70 eV, against a bar of 0.35 and 1.42 for predicting no change", "least_change_taken_as_resolved": "0.95 eV"}}}, "known_limit": "Our DFT code often warns that a k-mesh, which is shifted off Γ, lacks the crystal's symmetry. For 107 bulk crystals with that warning, the HSE06 gaps were within 0.1 eV of VASP's. Its effect on the slabs is untested.", "warnings": ["Nothing tests how far the two crystals would react in time, or whether this interface could be grown. Other faces, endings or oxygen contents can give very different values."], "substrate": {"formula": "ScNbO4", "space_group": "P2/c", "lattice_lengths_A": [4.818, 5.673, 5.089], "face": "(110)", "cells_in_the_ending": 1, "outer_planes_before_relaxing": "ScNbO₂, O₂ at 0.8 Å, O₂ at 2.0 Å, ScNbO₂ at 2.7 Å", "on_the_relaxed_bare_face": "each element's outermost atom lies at a depth of 0.0 Å for O, 0.6 Å for Sc and 0.7 Å for Nb", "hse06_gap_eV": 5.14, "r2scan_rvv10_gap_without_spin_orbit_coupling_eV": 4.0, "spin_orbit_coupling_included": true, "bare_ionisation_energy_eV": 8.0, "bare_electron_affinity_eV": 2.86}, "film": {"formula": "ZrO2", "space_group": "Fm-3m", "lattice_lengths_A": [5.081, 5.081, 5.081], "face": "(110)", "cells_in_the_ending": 1, "outer_planes_before_relaxing": "ZrO₂, ZrO₂ at 1.8 Å", "on_the_relaxed_bare_face": "each element's outermost atom lies at a depth of 0.0 Å for O and 0.3 Å for Zr", "note": "The lattice lengths are the unstrained crystal's, and the bare levels the strained film's.", "hse06_gap_eV": 5.0, "r2scan_rvv10_gap_without_spin_orbit_coupling_eV": 3.89, "spin_orbit_coupling_included": true, "bare_ionisation_energy_eV": 6.41, "bare_electron_affinity_eV": 1.41}, "fit": "2 cells of ZrO₂(110) on 1 of ScNbO₄(110), with [001] along [001], in 37.9 Å² and 126 atoms; the film is strained by +3.7% and +0.0% in the plane and −1.8% along its normal", "values": {"valence_offset_eV": 0.46, "conduction_offset_eV": 0.32, "work_of_separation_J_per_m2": 3.24, "shortest_distance_across_A": 2.0, "interface_dipole_eV": -1.13, "alignment": "staggered (type II), with the lower conduction edge in ScNbO₄ and the higher valence edge in ZrO₂"}, "standard_errors": {}, "definitions": {"valence_offset_eV": "The film's valence edge less the substrate's.", "conduction_offset_eV": "The film's conduction edge less the substrate's.", "work_of_separation_J_per_m2": "The energy to part the interface into two relaxed slabs, with the film still strained.", "shortest_distance_across_A": "The shortest distance between an atom of the substrate and one of the film.", "interface_dipole_eV": "How far joining raises the film's levels against the substrate's, from where a common vacuum level puts them."}, "search": ["the learned potential PET-MAD, with D3's dispersion, relaxed 32 placings, and has a work of separation of 3.25 J/m² for this one", "ScNbO₄ ends, before relaxing and in one cell of its face, in ScNbO₂, O₂ at 0.8 Å, O₂ at 2.0 Å, ScNbO₂ at 2.7 Å", "ZrO₂ ends, before relaxing and in one cell of its face, in ZrO₂, ZrO₂ at 1.8 Å"], "other_endings": [], "bonding": "shortest distance across 2.00 Å (O–Nb, the film's atom first); contacts within 1.17 times their covalent radii and 0.7 Å of both atoms' shortest: O–Nb 5.3 per nm² at 2.00–2.22 Å, O–Sc 5.3 per nm² at 2.04–2.18 Å, Zr–O 10.6 per nm² at 2.10–2.30 Å", "structure": {"cell_A": [[5.089, 0.0, 0.0], [-0.096, 7.442, 0.0], [0.0, 0.0, 50.4]], "symbols": "O O Sc Nb O O O O Nb Sc O O O O Sc Nb O O O O Nb Sc O O O O Sc Nb O O O O Nb Sc O O O O Sc Nb O O O O Nb Sc O O O O Sc Nb O O O O Nb Sc O O Zr O O Zr O O Zr O O Zr O O Zr O O Zr O O Zr O O Zr O O Zr O O Zr O O Zr O O Zr O O Zr O O Zr O O Zr O O Zr O O Zr O O Zr O O Zr O O Zr O O Zr O O Zr O O", "substrate_atoms": 60, "positions_from_the_learned_potential_A": [[4.31, 4.29, 6.81], [3.83, 0.84, 6.75], [4.08, 6.29, 7.39], [3.82, 2.58, 7.48], [2.1, 2.98, 7.88], [0.76, 6.88, 7.98], [4.71, 2.3, 9.12], [3.1, 5.98, 9.12], [1.43, 6.91, 9.7], [1.4, 3.16, 9.75], [2.26, 1.18, 9.95], [0.5, 4.99, 9.98], [4.89, 7.29, 10.77], [3.15, 3.67, 10.82], [3.98, 1.62, 11.04], [3.97, 5.34, 11.05], [2.36, 6.35, 11.56], [0.61, 2.64, 11.68], [4.73, 5.28, 12.76], [3.02, 1.58, 12.86], [1.42, 2.6, 13.37], [1.37, 6.32, 13.38], [2.19, 4.3, 13.6], [0.48, 0.67, 13.63], [4.9, 2.95, 14.47], [3.09, 6.76, 14.5], [3.91, 4.74, 14.72], [3.96, 1.01, 14.72], [2.36, 2.04, 15.24], [0.55, 5.78, 15.33], [4.73, 0.96, 16.44], [2.93, 4.7, 16.53], [1.32, 5.72, 17.04], [1.37, 2.0, 17.05], [2.09, 7.42, 17.27], [0.38, 3.79, 17.3], [4.8, 6.06, 18.14], [3.09, 2.43, 18.17], [3.91, 0.42, 18.39], [3.86, 4.13, 18.39], [2.26, 5.16, 18.91], [0.55, 1.45, 19.0], [4.64, 4.07, 20.1], [2.91, 0.37, 20.18], [1.33, 1.43, 20.72], [1.26, 5.15, 20.7], [2.1, 3.12, 20.93], [0.26, 6.93, 20.97], [4.85, 1.74, 21.88], [2.98, 5.54, 21.83], [3.84, 3.54, 22.07], [3.74, 7.24, 22.07], [2.28, 0.9, 22.54], [0.44, 4.66, 22.61], [4.43, 7.15, 23.81], [2.9, 3.51, 23.9], [1.31, 4.57, 24.28], [1.13, 0.89, 24.28], [1.95, 6.36, 24.5], [0.37, 2.78, 24.57], [3.55, 2.82, 43.38], [4.88, 4.6, 43.65], [2.46, 4.66, 43.65], [1.02, 4.64, 42.06], [2.2, 2.8, 41.85], [4.78, 2.75, 41.84], [3.75, 2.87, 39.96], [0.17, 4.59, 40.1], [2.75, 4.67, 39.99], [1.17, 4.65, 38.28], [2.45, 2.79, 38.28], [5.02, 2.79, 38.28], [3.74, 2.79, 36.52], [4.97, 4.65, 36.52], [2.45, 4.65, 36.52], [1.17, 4.65, 34.75], [2.45, 2.79, 34.75], [5.02, 2.79, 34.75], [3.74, 2.79, 32.99], [4.97, 4.65, 32.99], [2.45, 4.65, 32.99], [1.17, 4.65, 31.23], [2.45, 2.79, 31.23], [5.02, 2.79, 31.23], [3.77, 2.81, 29.46], [4.97, 4.58, 29.56], [2.43, 4.76, 29.36], [1.08, 4.79, 27.71], [2.57, 2.62, 27.78], [-0.01, 3.01, 27.54], [3.8, 2.87, 25.87], [5.0, 4.98, 25.65], [2.5, 4.52, 26.17], [3.51, 6.54, 43.38], [4.92, 0.88, 43.65], [2.51, 0.94, 43.65], [1.07, 0.92, 42.06], [2.15, 6.53, 41.85], [4.73, 6.47, 41.84], [3.7, 6.59, 39.96], [0.22, 0.87, 40.1], [2.79, 0.95, 39.99], [1.22, 0.93, 38.28], [2.4, 6.51, 38.28], [4.97, 6.51, 38.28], [3.69, 6.51, 36.52], [5.02, 0.93, 36.52], [2.5, 0.93, 36.52], [1.22, 0.93, 34.75], [2.4, 6.51, 34.75], [4.97, 6.51, 34.75], [3.69, 6.51, 32.99], [5.02, 0.93, 32.99], [2.5, 0.93, 32.99], [1.22, 0.93, 31.23], [2.4, 6.51, 31.23], [4.97, 6.51, 31.23], [3.65, 6.55, 29.48], [5.07, 1.03, 29.35], [2.55, 0.86, 29.57], [1.29, 1.06, 27.68], [2.28, 6.73, 27.54], [4.78, 6.3, 27.77], [3.61, 6.62, 25.88], [5.06, 0.76, 26.12], [2.59, 1.19, 25.67]], "relaxed_positions_A": [[4.31, 4.29, 6.81], [3.83, 0.84, 6.75], [4.08, 6.29, 7.39], [3.82, 2.58, 7.48], [2.1, 2.98, 7.88], [0.76, 6.88, 7.98], [4.71, 2.3, 9.12], [3.1, 5.98, 9.12], [1.43, 6.91, 9.7], [1.4, 3.16, 9.75], [2.26, 1.18, 9.95], [0.5, 4.99, 9.98], [4.89, 7.29, 10.77], [3.15, 3.67, 10.82], [3.98, 1.62, 11.04], [3.97, 5.34, 11.05], [2.36, 6.35, 11.56], [0.61, 2.64, 11.68], [4.73, 5.28, 12.76], [3.02, 1.58, 12.86], [1.42, 2.6, 13.37], [1.37, 6.32, 13.38], [2.19, 4.3, 13.6], [0.48, 0.67, 13.63], [4.9, 2.95, 14.47], [3.09, 6.76, 14.5], [3.91, 4.74, 14.72], [3.96, 1.01, 14.72], [2.36, 2.04, 15.24], [0.55, 5.78, 15.33], [4.73, 0.96, 16.44], [2.93, 4.7, 16.53], [1.32, 5.72, 17.04], [1.37, 2.0, 17.05], [2.09, 7.42, 17.27], [0.38, 3.79, 17.3], [4.8, 6.06, 18.14], [3.09, 2.43, 18.17], [3.91, 0.42, 18.39], [3.86, 4.13, 18.39], [2.26, 5.16, 18.91], [0.55, 1.45, 19.0], [4.64, 4.07, 20.11], [2.92, 0.38, 20.19], [1.33, 1.42, 20.72], [1.26, 5.14, 20.7], [2.11, 3.12, 20.93], [0.27, 6.93, 20.98], [4.84, 1.74, 21.88], [2.97, 5.54, 21.84], [3.84, 3.53, 22.08], [3.74, 7.24, 22.07], [2.28, 0.89, 22.54], [0.44, 4.65, 22.62], [4.43, 7.14, 23.81], [2.9, 3.5, 23.9], [1.31, 4.56, 24.29], [1.13, 0.88, 24.29], [1.95, 6.36, 24.5], [0.37, 2.77, 24.58], [3.55, 2.82, 43.38], [4.87, 4.61, 43.65], [2.46, 4.67, 43.65], [1.02, 4.65, 42.07], [2.2, 2.81, 41.86], [4.78, 2.76, 41.84], [3.75, 2.87, 39.96], [0.17, 4.6, 40.1], [2.75, 4.68, 39.99], [1.17, 4.66, 38.29], [2.45, 2.8, 38.29], [5.02, 2.79, 38.29], [3.73, 2.8, 36.52], [4.97, 4.66, 36.52], [2.45, 4.65, 36.52], [1.17, 4.66, 34.76], [2.45, 2.8, 34.76], [5.02, 2.79, 34.76], [3.73, 2.8, 33.0], [4.97, 4.66, 33.0], [2.45, 4.65, 33.0], [1.17, 4.66, 31.23], [2.45, 2.8, 31.23], [5.02, 2.79, 31.23], [3.77, 2.82, 29.47], [4.96, 4.6, 29.56], [2.43, 4.75, 29.37], [1.08, 4.79, 27.72], [2.57, 2.63, 27.79], [-0.01, 3.01, 27.55], [3.81, 2.86, 25.88], [4.99, 4.97, 25.66], [2.49, 4.52, 26.17], [3.51, 6.55, 43.38], [4.92, 0.88, 43.65], [2.51, 0.95, 43.65], [1.07, 0.93, 42.07], [2.15, 6.53, 41.86], [4.73, 6.48, 41.84], [3.7, 6.6, 39.96], [0.22, 0.88, 40.1], [2.79, 0.96, 39.99], [1.21, 0.94, 38.29], [2.4, 6.52, 38.29], [4.97, 6.52, 38.29], [3.69, 6.52, 36.52], [5.02, 0.94, 36.52], [2.5, 0.93, 36.52], [1.21, 0.94, 34.76], [2.4, 6.52, 34.76], [4.97, 6.52, 34.76], [3.69, 6.52, 33.0], [5.02, 0.94, 33.0], [2.5, 0.93, 33.0], [1.21, 0.94, 31.23], [2.4, 6.52, 31.23], [4.97, 6.52, 31.23], [3.65, 6.55, 29.48], [5.06, 1.03, 29.36], [2.54, 0.87, 29.56], [1.29, 1.06, 27.69], [2.28, 6.72, 27.55], [4.79, 6.32, 27.77], [3.6, 6.62, 25.89], [5.05, 0.76, 26.12], [2.58, 1.18, 25.68]], "largest_force_eV_per_A": 0.061}, "run_times": ["structure search with the learned potential PET-MAD and D3 (126 atoms): 299 s on 16 vCPUs (Intel Xeon).", "r²SCAN+rVV10 potentials and edges of a bulk crystal in our DFT code, 2 runs (3 to 12 atoms): 3 to 5 s each on 16 vCPUs (AMD EPYC).", "HSE06 band edges of a bulk crystal in our DFT code, 2 runs (3 to 12 atoms): 7 s each on 16 vCPUs (AMD EPYC, Intel Xeon).", "r²SCAN+rVV10 relaxation of a slab in our DFT code, 3 runs (60 to 126 atoms): 51 to 190 s each on 16 vCPUs (AMD EPYC, Intel Xeon).", "r²SCAN+rVV10 single point of a slab in our DFT code, 3 runs (60 to 126 atoms): 27 to 106 s each on 16 vCPUs (AMD EPYC)."]}